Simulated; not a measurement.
{"material": "amorphous Si₅₉Al₄₁ oxynitride with 40% N", "family": "silicate, aluminate and oxynitride glasses", "design": {"Al": 41, "Mg": 0, "Sr": 0, "La": 0, "Y": 0, "Sc": 0, "Ta": 0, "Ti": 0, "nitrogen": 40}, "nominal_atomic_percent": {"Si": 23.64, "Al": 16.43, "O": 35.96, "N": 23.97}, "method": "One small cell of this glass, which a learned potential quenched from the melt. r²SCAN in the DFT code relaxed the atoms without spin, in a cell whose volume the potential had set, and HSE06 was run on the result. A gap lies between a cell's highest filled and lowest empty levels at Γ, so tail and defect states count. The formation energy is from the elements' crystals and O₂ and N₂ molecules, with no correction. The quench is many orders of magnitude faster than any real melt's, and the glass has no hydrogen or pores, so a deposited film may be denser or lighter. This composition may crystallise, unmix or lose nitrogen when it is really melted.", "check_against_measurements": "None of these values has been checked against measurements.", "atoms_in_the_cell": {"Al": 14, "N": 20, "O": 29, "Si": 19}, "shows_crystalline_order": false, "formation_energy_ev_per_atom": -2.151, "r2scan_gap_ev": 2.967, "hse06_gap_ev": 3.898, "relaxation": {"converged": true, "steps": 5, "energy_change_ev": -0.134, "largest_force_left_ev_per_angstrom": 0.046}, "structure_from_the_learned_potential": {"cubic_cell_side_angstrom": 9.944, "positions_angstrom": {"Al": [[3.207, 4.095, 8.038], [4.015, 8.744, 9.524], [9.615, 5.56, 8.558], [3.545, 6.398, 6.092], [5.276, 5.991, 8.683], [7.51, 3.275, 8.53], [4.771, 1.156, 7.573], [0.52, 3.439, 0.18], [7.213, 0.354, 9.294], [6.056, 8.397, 7.134], [3.886, 0.426, 2.009], [5.607, 3.942, 6.247], [7.29, 5.452, 0.527], [8.991, 7.503, 6.45]], "N": [[6.862, 4.096, 1.816], [1.604, 0.256, 8.21], [8.41, 3.024, 3.895], [2.149, 2.919, 9.164], [8.679, 6.511, 9.738], [5.696, 3.611, 4.386], [4.733, 9.034, 1.201], [1.504, 9.762, 5.27], [2.281, 0.713, 1.125], [3.768, 6.717, 4.206], [7.423, 8.891, 0.611], [9.783, 0.437, 3.056], [6.625, 2.082, 9.646], [9.778, 2.002, 1.171], [6.396, 7.933, 3.137], [2.039, 6.243, 1.801], [4.813, 5.426, 6.967], [0.14, 9.073, 0.384], [9.12, 7.143, 2.349], [1.103, 5.557, 4.07]], "O": [[9.779, 5.904, 6.675], [7.273, 1.439, 2.234], [5.327, 8.285, 5.588], [2.667, 7.779, 6.753], [3.729, 5.324, 9.428], [7.664, 5.689, 4.112], [8.968, 1.004, 5.563], [0.131, 3.469, 5.906], [3.946, 0.602, 9.031], [4.838, 2.132, 2.103], [2.291, 4.929, 6.458], [6.203, 0.128, 7.745], [0.19, 8.515, 7.364], [7.44, 3.147, 6.631], [8.917, 8.279, 4.788], [3.943, 9.496, 3.725], [5.067, 7.783, 8.459], [4.564, 2.885, 7.32], [3.316, 1.928, 4.15], [2.624, 7.737, 9.568], [7.483, 7.491, 7.137], [6.619, 4.777, 8.942], [3.766, 0.449, 6.323], [1.289, 5.452, 9.178], [8.733, 0.586, 8.459], [5.948, 6.609, 0.731], [3.404, 4.255, 3.019], [9.17, 3.845, 8.843], [0.024, 4.554, 1.543]], "Si": [[8.703, 2.64, 5.54], [4.353, 3.054, 3.488], [2.742, 5.731, 3.29], [2.428, 6.232, 0.112], [8.819, 1.868, 2.597], [4.896, 8.006, 4.085], [6.409, 2.491, 1.318], [7.939, 7.252, 3.579], [7.142, 4.172, 3.523], [9.826, 9.872, 4.647], [3.089, 0.47, 4.881], [0.419, 5.853, 2.404], [8.835, 7.904, 0.723], [6.109, 8.142, 1.381], [0.83, 4.928, 5.671], [0.081, 9.64, 8.705], [0.607, 0.475, 1.45], [1.785, 9.095, 6.882], [2.432, 1.273, 9.382]]}}, "structure_relaxed_by_dft": {"cubic_cell_side_angstrom": 9.944, "positions_angstrom": {"Al": [[3.247, 4.112, 8.04], [3.99, 8.73, 9.526], [9.629, 5.564, 8.563], [3.559, 6.42, 6.105], [5.281, 5.988, 8.742], [7.52, 3.283, 8.537], [4.774, 1.125, 7.566], [0.541, 3.448, 0.181], [7.221, 0.356, 9.309], [6.062, 8.385, 7.14], [3.895, 0.42, 1.99], [5.59, 3.934, 6.248], [7.335, 5.464, 0.535], [9.005, 7.509, 6.458]], "N": [[6.884, 4.103, 1.819], [1.604, 0.287, 8.227], [8.42, 3.034, 3.89], [2.189, 2.933, 9.163], [8.683, 6.547, 9.699], [5.687, 3.646, 4.39], [4.726, 9.019, 1.196], [1.503, 9.777, 5.251], [2.29, 0.717, 1.121], [3.754, 6.703, 4.213], [7.419, 8.898, 0.606], [9.775, 0.44, 3.04], [6.63, 2.089, 9.644], [9.777, 1.999, 1.143], [6.374, 7.926, 3.144], [2.017, 6.226, 1.806], [4.765, 5.384, 7.028], [0.138, 9.083, 0.377], [9.068, 7.117, 2.32], [1.072, 5.527, 4.05]], "O": [[9.79, 5.914, 6.68], [7.274, 1.438, 2.227], [5.281, 8.22, 5.615], [2.65, 7.789, 6.761], [3.74, 5.326, 9.482], [7.657, 5.699, 4.121], [8.983, 1.008, 5.552], [0.129, 3.473, 5.917], [3.953, 0.6, 9.033], [4.837, 2.136, 2.115], [2.297, 4.937, 6.414], [6.205, 0.116, 7.733], [0.196, 8.548, 7.346], [7.459, 3.135, 6.628], [8.929, 8.272, 4.794], [3.949, 9.508, 3.728], [5.064, 7.778, 8.464], [4.583, 2.835, 7.273], [3.34, 1.944, 4.203], [2.612, 7.724, 9.59], [7.477, 7.471, 7.088], [6.644, 4.79, 8.951], [3.711, 0.382, 6.348], [1.295, 5.443, 9.189], [8.733, 0.579, 8.452], [5.969, 6.607, 0.732], [3.373, 4.246, 3.036], [9.179, 3.85, 8.846], [9.915, 4.565, 1.525]], "Si": [[8.714, 2.643, 5.531], [4.353, 3.064, 3.489], [2.713, 5.728, 3.296], [2.43, 6.22, 0.119], [8.82, 1.878, 2.574], [4.881, 7.985, 4.093], [6.425, 2.504, 1.318], [7.919, 7.253, 3.57], [7.139, 4.177, 3.524], [9.825, 9.87, 4.629], [3.086, 0.474, 4.877], [0.398, 5.835, 2.392], [8.837, 7.926, 0.704], [6.115, 8.145, 1.377], [0.828, 4.933, 5.667], [0.085, 9.642, 8.694], [0.612, 0.483, 1.439], [1.821, 9.146, 6.884], [2.46, 1.293, 9.392]]}}, "run_times": ["a learned potential's quench at 7 K/ps in LAMMPS, 4 melts to a run, 4 runs (397 to 402 atoms): 5,567 to 5,626 s each on 4 vCPUs (AMD EPYC).", "a learned potential's quench of 6 small cells in LAMMPS (80 atoms): 333 s on 4 vCPUs (AMD EPYC).", "r²SCAN relaxation, 6 runs (80 to 82 atoms): 13 to 34 s each on 16 vCPUs (AMD EPYC).", "r²SCAN single point, 6 runs (80 to 82 atoms): 6 to 8 s each on 16 vCPUs (AMD EPYC).", "HSE06 single point, 6 runs (80 to 82 atoms): 11 to 17 s each on 16 vCPUs (AMD EPYC)."]}